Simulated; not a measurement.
{"property": "how strain changes a point defect's energies", "host": "crystalline InGaZnO4 with Ga and Zn ordered", "formula": "InGaZnO4", "defect": "Ga on a site of Zn paired with a vacancy of Zn", "symbol": "Ga_Zn–v_Zn", "method": "Plane-wave PAW DFT, in a supercell of 168 sites with one k-point away from Γ, Gaussian smearing of 0.01 eV and no symmetry, at 0 K and without vibrations, dispersion or spin–orbit coupling. Each charge starts from its own lowest site, structure and spin, which a search of many sites, rebonded shapes and random moves had found in r²SCAN and HSE06, without strain and with an older build. HSE06 relaxed the atoms to 0.005 eV/Å without strain, and to 0.01 at each strain of the series. DD-r²SCAN and r²SCAN each moved the atoms again, without strain. Each method has its own lattice and elastic constants, and its cutoff's middle is 510 eV in HSE06, 570 eV in DD-r²SCAN and 570 eV in r²SCAN. DD-r²SCAN is a dielectric-dependent global hybrid on r²SCAN, whose 24.7% of exact exchange is the inverse of r²SCAN's optical permittivity. Each relaxed cell was searched for lower electronic states. A strained one starts from the unstrained structure and magnetic order, so another form may come lower under strain. Dipoles come from the stress less the perfect supercell's, averaged over the defect's own symmetry. Charged formation energies have Kumagai and Oba's correction, with r²SCAN's static permittivity and its slope in the strain. Their dipoles take the band edge's own slope, in place of the program's estimated offset.", "known_error": "Against measurements, and as a share of their mean size, HSE06 missed the volumes of 12 dopants in Si, Ge, GaAs and diamond by 20% on average, the pressure shifts of 16 levels in Si, Ge, GaAs and InP by 19%, and the traceless dipoles of 6 defects in Si and diamond by 26%, with every clear sign right. Most of those levels' shifts are largely the band's own. No other host was checked, and so no oxide or nitride.", "definitions": "Strain and stress are positive in tension. The conventional cell's a lies along x and its b in the plane of x and y, and tensors are listed as xx, yy, zz, yz, xz and xy. The elastic dipole is minus the formation energy's slope in the strain, with the atoms' chemical potentials fixed. The relaxation volume is that energy's slope in the pressure, where 1 Å³ is 6.24 meV/GPa. It's the crystal's change of volume at a fixed number of sites. An atom's listed neighbours are only its nearest, and may leave out bonds that are over about a tenth longer. So these volumes and the series leave out the new site that a vacancy's atom may take elsewhere, which its formation volume and enthalpy would include. A charged defect's values depend on where its electrons go, and have the Fermi level tied to the valence band's top unless they name the conduction band. Where a strain splits either edge, dipoles and slopes take its mean, while the series takes the highest valence state and the lowest conduction one. Under biaxial strain the crystal is a film on the named plane with a free face, and under uniaxial stress a bar along the named direction with free sides, both by linear elasticity. The values hold only for the printed form and its copies under the host's symmetry. Any form on an unlike site or along an unlike bond wasn't strained, though it can lie close in energy and have slopes of the other sign.", "notes": ["By the search it can also take the charge +2, at which it wasn't strained."], "host_crystal": {"space_group": "P2/m", "a_b_c_Å": {"HSE06": [5.751, 3.292, 8.862], "DD-r²SCAN": [5.718, 3.272, 8.774], "r²SCAN": [5.758, 3.296, 8.828]}, "β_in_HSE06_degrees": 103.1, "volume_per_atom_Å3": {"HSE06": 11.67, "DD-r²SCAN": 11.42, "r²SCAN": 11.65}, "bulk_modulus_GPa": {"HSE06": 171, "DD-r²SCAN": 189, "r²SCAN": 176}, "elastic_constants_in_HSE06_GPa": {"C11": 278, "C12": 146, "C13": 133, "C15": 8, "C22": 283, "C23": 132, "C25": -10, "C33": 206, "C35": 2, "C44": 73, "C46": -11, "C55": 71, "C66": 66}, "band_gap_eV": {"HSE06": 3.03, "DD-r²SCAN": 4.2, "r²SCAN": 1.79}, "gap_under_pressure_meV_per_GPa": {"HSE06": 23.1, "DD-r²SCAN": 23.0, "r²SCAN": 19.7}, "dipole_to_add_per_unit_charge_for_the_conduction_band_in_HSE06_eV": [6.1, 8.3, 1.0, 0.0, 0.0, 0.0]}, "states": [{"charge": -1, "net_spin_μB": 0, "structure_in_HSE06": {"point_group_within_0.1_Å": "m", "in_words": "One Ga has 5 O at 1.88 to 2.04 Å, and lies on a site of Zn, which in the perfect crystal has 5 neighbours at a mean 2.06 Å. A site of Zn, which in the perfect crystal has 5 neighbours at a mean 2.06 Å, is empty, with 4 O at 2.07 to 2.21 Å and 1 O at 2.51 Å from its middle.", "nearest_atoms_Å": ["Ga -0.94 0.00 -1.25", "O 0.94 0.00 -1.23", "O -1.92 -1.61 -1.19", "O -1.92 1.61 -1.18", "O -0.92 0.00 -3.25", "O -1.21 0.00 0.77", "O 0.86 0.00 3.34", "O 2.01 -1.74 0.77", "O 2.02 1.73 0.77"]}, "Bader_charges_and_volumes_in_HSE06": "Ga +2.01 e and 7.9 Å³; the perfect host's Ga +1.99 e and 8.0 Å³; the perfect host's In +1.98 e and 11.6 Å³; the perfect host's O -1.33 e and 13.1 Å³; the perfect host's Zn +1.35 e and 9.8 Å³", "elastic_dipole_eV": {"HSE06": [-1.9, -0.9, -5.4, 0.0, 0.2, 0.0], "DD-r²SCAN": [-2.6, -1.5, -6.1, 0.0, 0.3, 0.0], "r²SCAN": [-3.0, -1.9, -6.6, 0.0, 0.5, 0.0]}, "relaxation_volume_Å3": {"HSE06": -3.3, "DD-r²SCAN": -3.4, "r²SCAN": -4.0}, "relaxation_volume_with_the_Fermi_level_at_the_conduction_band_Å3": {"HSE06": -7.0, "DD-r²SCAN": -7.1, "r²SCAN": -7.2}, "slopes_of_the_formation_energy": {"meV_per_%_of_biaxial_strain": {"(0 0 1)": {"HSE06": -41, "DD-r²SCAN": -34, "r²SCAN": -33}}, "meV_per_%_of_strain_under_uniaxial_stress": {"[1 0 0]": {"HSE06": -7, "DD-r²SCAN": -3, "r²SCAN": -3}}}}], "agreement_of_the_methods": "Each of the defect's volumes and slopes has 3 methods. Of the 3 that aren't close to zero, they agree on every sign, and their range is a median 18% of the largest size.", "series_in_HSE06": {"hydrostatic_pressure": {"volume_change_%": [-1.5, 0.0, 1.5], "pressure_GPa": [2.68, 0.0, -2.45], "band_gap_eV": [3.092, 3.032, 2.974], "charge_-1": {"change_in_formation_energy_meV": [-64, 0, 44], "mean_distance_from_Ga_to_its_5_nearest_O_Å": [1.928, 1.938, 1.948], "mean_distance_from_an_empty_site_of_Zn_to_its_neighbours_Å": [2.165, 2.198, 2.231]}}, "biaxial_strain_on_(0 0 1)": {"strain_%": [-2.0, -1.0, 0.0, 1.0, 2.0], "stress_GPa": [-5.47, -2.64, 0.0, 2.47, 4.77], "volume_change_per_unit_strain": 0.71, "band_gap_eV": [3.303, 3.166, 3.032, 2.904, 2.783], "rise_of_the_valence_top_beyond_its_mean_slope_meV": [0, 0, 0, -1, -5], "charge_-1": {"change_in_formation_energy_meV": [56, 35, 0, -46, -105], "mean_distance_from_Ga_to_its_5_nearest_O_Å": [1.933, 1.935, 1.938, 1.941, 1.944], "mean_distance_from_an_empty_site_of_Zn_to_its_neighbours_Å": [2.189, 2.194, 2.198, 2.201, 2.204]}}, "uniaxial_stress_along_[1 0 0]": {"strain_%": [-1.0, 0.0, 1.0], "stress_GPa": [-1.73, 0.0, 1.7], "volume_change_per_unit_strain": 0.24, "band_gap_eV": [3.063, 3.032, 3.002], "charge_-1": {"change_in_formation_energy_meV": [6, 0, -9], "mean_distance_from_Ga_to_its_5_nearest_O_Å": [1.937, 1.938, 1.939], "mean_distance_from_an_empty_site_of_Zn_to_its_neighbours_Å": [2.196, 2.198, 2.2]}}}, "run_times": ["HSE06 relaxation and search for lower states of the perfect supercell, in the DFT code (168 atoms): 39 s on one H100.", "HSE06 relaxation and search for lower states, in the DFT code (167 atoms): 31 s on one H200.", "HSE06 relaxations and searches for lower states under strain of the perfect supercell, in the DFT code, 3 runs (168 atoms): 62 to 110 s each on one H200.", "HSE06 relaxations and searches for lower states under strain, in the DFT code (167 atoms): 217 s on one H200.", "DD-r²SCAN relaxation and search for lower states of the perfect supercell, in the DFT code (168 atoms): 48 s on one H200.", "DD-r²SCAN relaxation and search for lower states, in the DFT code (167 atoms): 41 s on one H200.", "r²SCAN relaxation and search for lower states of the perfect supercell, in the DFT code (168 atoms): 88 s on 16 vCPUs (AMD EPYC).", "r²SCAN relaxation and search for lower states, in the DFT code (167 atoms): 125 s on 16 vCPUs (AMD EPYC)."]}